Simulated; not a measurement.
{"property": "local vibrational modes of a defect", "host": "α-Al₂O₃", "formula": "Al2O3", "defect": "C on a site of O paired with Ga on a site of Al", "symbol": "C_O–Ga_Al", "charge": "+2", "space_group_of_the_host": "R-3c", "series": ["Local modes of C on a site of O paired with another defect, in α-Al₂O₃", "Local modes of C_O–Ga_Al in α-Al₂O₃, by charge", "Local modes of C_O–Ga_Al(+2) across hosts"], "method": "Every value is calculated by DFT, and not measured, in the plane-wave PAW program VASP 6.6.1, and is in the meta-GGA r²SCAN unless it's under another method's name. The cell has 80 sites, on the lattice of r²SCAN in our DFT code, with one mean-value k-point, a cutoff of 500 eV and the PAW files Al, C_GW_new, Ga_d_GW and O_GW_new. Its charge has a uniform background, and its forces no correction for that. Each run began with a rough one in PBEsol, from neutral atoms, whose mismatch in charge can set off a BRMIX warning there. The form and spin that it starts from were the lowest at this charge in HSE06, in a search of many sites, shapes and spins in our DFT code, on an earlier build, in which this charge is stable for some Fermi levels. That leaves out states whose carrier spreads into the host's bands. Such a search misses a lower form in about 4% of cases. r²SCAN relaxed that start, and moved the light atom (C#1) by ±0.02 Å along three axes. The other force constants began as the perfect supercell's in r²SCAN, with guessed springs for new bonds. Those that a local mode needs were then calculated, by further moves along it, until at least 95% of it lay along calculated moves. That analysis is by our own code. To compare methods, the screened hybrid HSE06 and the GGAs PBEsol and RPBE were each set to relax the defect in that cell, and to move it there along the highest of those modes, up to three (only the highest of a degenerate set), allowing for a small change in their shape. All keep that one lattice. Each method's own would change its values. There is no dispersion term, spin–orbit coupling, temperature or zero-point expansion of the lattice.", "lab_check": "For modes of heavier atoms, r²SCAN passed a check against 45 measured lines in semiconductors, with none in an oxide. It found no mode for one. Its harmonic values of the rest were 2.0% off on average and 9% at worst, and its changes between defects in one host were 8% off, with the right sign in 269 of the 270 that were over 3%. HSE06 was about 2% off, and PBEsol and RPBE 3 to 4% too low. Over both H and heavier atoms, 45 isotope shifts were 4.6% off. Most of the measured lines were read in abstracts, reviews and tables, and no mode in a gap of the host's bands was among them.", "known_error": "In 95 defects in oxides, nitrides and other crystals with wide gaps, a cell of about twice this size changed local modes by 0.5% on average and 2.6% at most, but for one that relaxed otherwise. A 2×2×2 k-mesh changed those of about 120 defects by 0.2% on average and 3% at most. Harder PAW files at 950 eV changed 115 defects' modes by 0.5% on average and 7% at most. Moving every atom changed three defects' by at most 0.2%. A mode near a band's edge can count as local in one cell and not in another, and one can be missed if it's weakly localised, above all in a gap, or if it lies mostly on a displaced neighbour. Under 1,000 cm⁻¹ HSE06's values, which come from its forces, are now and then rough. ", "definitions": "A local mode here lies outside the perfect crystal's phonon bands (over 1% above their top, or in a gap and 2.5% clear of them), and has at least 30% of its kinetic energy on the light atoms and their neighbours. The defect's other atoms may have modes of their own, which are given apart, and only where they were calculated and lie over 2% above the bands. The point group is that of the atoms within about 3 Å of the defect, to 0.05 Å. Modes that it makes degenerate are given as one, at their mean, since the cell's shape and its k-points can split them, and can lower the point group too. Wavenumbers are harmonic unless they're called anharmonic, and are for each element's commonest isotope. Whether a mode shows in infrared absorption or Raman scattering isn't calculated. A light atom's force constants and own wavenumbers are with every other atom held, along its three principal axes, and aren't lines of a spectrum. Its quartiles are those of the wavenumbers among which its kinetic energy along that axis is shared once all atoms move. Inside the host's bands these are rough, since they rest mostly on the perfect crystal's force constants, and are no sharp lines. A small v is a vacancy.", "structure_in_r²SCAN": {"shape": "One C lies between the sites, with 2 O at 1.52 to 1.56 Å, 1 Ga at 1.97 Å and 2 Al at 2.05 to 2.12 Å. One Ga lies on a 6-fold site of Al, with 5 O at 1.92 to 2.12 Å and 1 C at 1.97 Å. A 4-fold site of O is empty, 1.07 Å from the C and 1.90 Å from the Ga. Those two atoms are 1.97 Å apart. Of the host's other atoms, these have drawn apart: O–Al from 1.97 to 2.64 Å.", "point_group": "C1", "atoms_Å": {"C#1": "0.000 0.000 0.000", "O#2": "0.254 -1.164 0.938", "O#3": "0.234 1.149 1.024", "Ga#4": "1.167 -0.009 -1.587", "Al#5": "-1.468 1.430 0.022", "Al#6": "-1.537 -1.371 0.496"}, "largest_force_left_eV/Å": 0.009}, "electrons_in_r²SCAN": {"net_spin_μB": 0, "least_gap_within_one_spin_at_the_k_point_eV": 4.45, "energies_of_other_net_spins_above_it_unrelaxed_eV": {"2 μB": 3.73}}, "top_of_the_host's_phonon_bands_in_r²SCAN": "877 cm⁻¹, from the force constants of a perfect cell of 190 sites. Those lack the long-range field of the longest longitudinal optical waves, which may lie higher, or in a gap. Without that field a gap among the optical bands can also close, and a mode in it then isn't listed.", "local_modes": [{"r²SCAN_wavenumber_cm⁻¹": 936, "degeneracy": 1, "lies": "7% above the host's phonon bands", "shares_of_its_kinetic_energy": {"C#1": 0.72, "O#2": 0.11, "O#3": 0.05}, "moves_for_a_longest_of_1": {"C#1": "-0.35 -0.19 0.92", "O#2": "-0.11 0.13 -0.29", "O#3": "0.00 0.03 -0.22", "Ga#4": "0.05 0.00 -0.05", "Al#6": "0.07 0.02 0.04"}, "changes_of_bonds_with_those_moves": {"C#1–O#2": -0.95, "C#1–O#3": -0.53, "C#1–Ga#4": 1.01, "C#1–Al#5": -0.12, "C#1–Al#6": -0.65}, "direction_of_C#1's_move": "24° from the c axis", "isotopes_in_r²SCAN": [{"change": "¹³C in place of ¹²C at C#1", "wavenumber_cm⁻¹": 911, "shift_cm⁻¹": -25.5}, {"change": "¹⁸O in place of ¹⁶O at O#2", "wavenumber_cm⁻¹": 931, "shift_cm⁻¹": -5.2}], "by_method_cm⁻¹": {"r²SCAN": 936, "HSE06": 973, "PBEsol": 929, "RPBE": 925}, "methods'_range_as_%_of_their_mean": 5.1}], "light_atoms_in_r²SCAN": [{"atom": "C#1", "neighbours_Å": {"O#2": 1.516, "O#3": 1.556, "Ga#4": 1.97, "Al#5": 2.05, "Al#6": 2.119}, "principal_axes": [{"axis": "-0.57 -0.06 0.82", "force_constant_eV/Å²": 32.8, "own_wavenumber_cm⁻¹": 863, "quartiles_cm⁻¹": [850, 940, 940]}, {"axis": "0.73 -0.50 0.47", "force_constant_eV/Å²": 23.4, "own_wavenumber_cm⁻¹": 727, "quartiles_cm⁻¹": [510, 800, 850]}, {"axis": "-0.38 -0.86 -0.33", "force_constant_eV/Å²": 17.0, "own_wavenumber_cm⁻¹": 621, "quartiles_cm⁻¹": [400, 680, 720]}]}], "bonds_by_method_Å": {"mean from C#1 to O#2 and O#3": {"r²SCAN": 1.536, "HSE06": 1.511, "PBEsol": 1.52, "RPBE": 1.538}}, "host_crystal": {"primitive_cell_Å": ["-4.7596 0.0000 0.0000", "2.3798 -4.1219 0.0000", "-2.3798 1.3740 4.3321"], "supercell_matrices": {"80 sites": [[-2, -2, 0], [-2, 0, 0], [0, 0, -2]]}}, "run_times": ["r²SCAN relaxation, force constants and local modes, in VASP, in the small cell (80 atoms): 2,944 s on 16 vCPUs (AMD EPYC).", "HSE06 relaxation and displacements, in VASP, in the small cell (80 atoms): 940 s on 16 vCPUs (AMD EPYC).", "PBEsol relaxation and displacements, in VASP, in the small cell (80 atoms): 161 s on 16 vCPUs (AMD EPYC).", "RPBE relaxation and displacements, in VASP, in the small cell (80 atoms): 282 s on 16 vCPUs (AMD EPYC).", "r²SCAN single point at another spin, in VASP, in the small cell (80 atoms): 74 s on 16 vCPUs (AMD EPYC)."]}